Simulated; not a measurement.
{"material": "R-3 ZnSnF₆(01-12) on I-42m Cu₂CdSnTe₄(101)", "family": "junctions of semiconductors and insulators", "design": {"substrate": "Cu2CdSnTe4", "film": "ZnSnF6", "fit": 1}, "method": "One abrupt interface between two stoichiometric slabs in vacuum, at 0 K, with the film strained to the substrate. Each crystal was relaxed beforehand in r²SCAN+rVV10 in VASP. The learned potential PET-MAD ranked its faces and endings, and with D3 chose the arrangement, and but for a ferromagnet set the film's thinning and inner displacements and each slab's far face, which DFT holds as they are. r²SCAN+rVV10 in our DFT code (PAW, 480 eV, dipole correction) relaxed up to 6 Å on each side of the interface, and the same atoms of each slab alone, for up to three pairs of endings. The values are those of the pair with the highest work of separation less what its two cuts cost in the potential. Band edges are those of the unstrained bulk crystals in HSE06, plus any spin–orbit shift from r²SCAN in VASP, lined up by the atoms' potentials in each slab's middle, and followed to the interface along any field there.", "check_against_measurements": {"summary": "The valence offsets were compared with published measurements on 103 pairs, whatever face was measured, and the conduction offsets on 40, many of them derived from measured gaps. They were 0.91 and 0.93 eV off (root mean square). Half of the valence offsets were within 0.38 eV, but 19 missed by over 1 eV, and the worst by 3.9 eV. Sorted afterwards, those with a face that is said to be made neutral by a partly filled plane, or with a warning of a field, did no better than predicting no change, and those with a gap of over 6 eV were about 1.2 eV off. The work and the dipole are unchecked. About a fifth of the library was added after this comparison: most of its magnets, ordered alloys and semimetals, every crystal of over 24 atoms, and those with Pr, Nd or a noble gas.", "properties": {"valence offset": {"bar": "missed, with a mean error in a change of 0.92 eV, against a bar of 0.35 and 1.76 for predicting no change", "least_change_taken_as_resolved": "0.95 eV"}, "conduction offset": {"bar": "missed, with a mean error in a change of 0.70 eV, against a bar of 0.35 and 1.42 for predicting no change", "least_change_taken_as_resolved": "0.95 eV"}}}, "warnings": ["Spin–orbit coupling may close or invert Cu₂CdSnTe₄'s gap, which these edges don't allow for, so they may be out by a few tenths of an eV.", "Nothing tests whether the two crystals would react, or whether this interface could be grown. Other faces, endings or oxygen contents can give very different values."], "caution": "Some of these results are doubtful; see the notes after them.", "substrate": {"formula": "Cu2CdSnTe4", "space_group": "I-42m", "lattice_lengths_A": [6.214, 6.214, 12.35], "face": "(101)", "cells_in_the_ending": 1, "outer_planes_before_relaxing": "Cu, Te at 0.8 Å, Cd at 1.4 Å, Te at 2.0 Å", "hse06_gap_eV": 0.51, "spin_orbit_coupling_included": true, "bare_ionisation_energy_eV": 5.19, "bare_electron_affinity_eV": 4.68}, "film": {"formula": "ZnSnF6", "space_group": "R-3", "lattice_lengths_A": [5.0, 5.0, 13.991], "face": "(01-12)", "cells_in_the_ending": 1, "outer_planes_before_relaxing": "F, F₂ at 1.3 Å, ZnSn at 1.8 Å, F₂ at 2.4 Å", "hse06_gap_eV": 6.33, "spin_orbit_coupling_included": true, "bare_ionisation_energy_eV": 11.85, "bare_electron_affinity_eV": 5.53}, "fit": "3 cells of ZnSnF₆(01-12) on 2 of Cu₂CdSnTe₄(101), with [2-201] along [11-1], in 85.9 Å² and 184 atoms; the film is strained by +3.4% and +1.0% in the plane and −0.1% along its normal", "values": {"valence_offset_eV": -5.23, "conduction_offset_eV": 0.59, "work_of_separation_J_per_m2": 0.42, "shortest_distance_across_A": 2.21, "interface_dipole_eV": 1.44, "alignment": "straddling (type I), with the lower conduction edge in Cu₂CdSnTe₄ and the higher valence edge in Cu₂CdSnTe₄"}, "standard_errors": {}, "definitions": {"valence_offset_eV": "The film's valence edge less the substrate's.", "conduction_offset_eV": "The film's conduction edge less the substrate's.", "work_of_separation_J_per_m2": "The energy to part the interface into two relaxed slabs, with the film still strained.", "shortest_distance_across_A": "The shortest distance between an atom of the substrate and one of the film.", "interface_dipole_eV": "How far joining raises the film's levels against the substrate's, from where a common vacuum level puts them."}, "search": ["the learned potential PET-MAD, with D3's dispersion, relaxed 32 placings of 2 pairs of endings, and has a work of separation of 0.47 J/m² for this one", "Cu₂CdSnTe₄ ends, before relaxing and in one cell of its face, in Cu, Te at 0.8 Å, Cd at 1.4 Å, Te at 2.0 Å", "ZnSnF₆ ends, before relaxing and in one cell of its face, in F, F₂ at 1.3 Å, ZnSn at 1.8 Å, F₂ at 2.4 Å"], "other_endings": ["in the same DFT with Cu₂CdSnTe₄ ending in Te, Sn at 0.6 Å, Te at 1.2 Å, Cu at 2.0 Å, which ranks 0.11 J/m² behind: valence offset −5.39 eV, conduction offset +0.43 eV, dipole +1.36 eV and work of separation 0.31 J/m²"], "bonding": "shortest distance across 2.21 Å (F–Cu, the film's atom first); contacts within 1.17 times their covalent radii and 0.7 Å of both atoms' shortest: Zn–Te 2.3 per nm² at 2.76–2.79 Å", "structure": {"cell_A": [[-3.107, 6.913, 0.0], [-9.32, -6.913, 0.0], [0.0, 0.0, 53.76]], "symbols": "Te Sn Te Cu Te Cd Te Cu Te Sn Te Cu Te Cd Te Cu Te Sn Te Cu Te Cd Te Cu Te Sn Te Cu Te Cd Te Cu Te Sn Te Cu Te Cd Te Cu Te Sn Te Cu Te Cd Te Cu Te Sn Te Cu Te Cd Te Cu Te Sn Te Cu Te Cd Te Cu F F F Zn Sn F F F F F F Zn Sn F F F F F F Zn Sn F F F F F F Zn Sn F F F F F F Zn Sn F F F F F F Zn Sn F F F F F F Zn Sn F F F F F F Zn Sn F F F F F F Zn Sn F F F F F F Zn Sn F F F F F F Zn Sn F F F F F F Zn Sn F F F F F F Zn Sn F F F F F F Zn Sn F F F F F F Zn Sn F F F", "substrate_atoms": 64, "positions_from_the_learned_potential_A": [[-1.74, 1.6, 6.75], [-2.7, 3.86, 7.81], [-10.71, -0.63, 7.57], [-9.25, -5.8, 8.57], [-4.78, 3.14, 9.48], [-9.38, -1.4, 9.98], [-1.5, 0.78, 10.62], [-3.1, 2.67, 11.39], [-10.89, -2.33, 12.22], [-3.11, 6.84, 12.8], [-4.67, 2.19, 13.39], [-9.32, -2.83, 14.19], [-7.75, -0.94, 14.97], [-3.11, 1.33, 15.58], [-10.86, -3.31, 16.19], [-3.11, 5.48, 16.97], [-4.67, 0.46, 17.77], [-9.32, -4.19, 18.35], [-7.78, -1.93, 18.94], [-9.32, -0.03, 19.74], [-1.54, 1.85, 20.52], [-3.11, 4.12, 21.13], [-10.86, -0.52, 21.74], [-9.32, -5.55, 22.52], [-4.71, 3.27, 23.3], [-9.18, -1.3, 23.84], [-1.61, 0.77, 24.47], [-3.08, 2.74, 25.19], [-10.71, -2.38, 25.84], [-5.93, 0.68, 26.72], [-4.15, 2.62, 27.49], [-8.82, -3.7, 26.9], [-7.95, 1.6, 6.75], [-5.81, -3.06, 7.81], [-4.5, -0.63, 7.57], [-6.15, 1.11, 8.57], [-7.89, -3.77, 9.48], [-3.17, -1.4, 9.98], [-7.71, 0.78, 10.62], [-6.2, -4.24, 11.39], [-4.67, -2.33, 12.22], [-6.21, -0.07, 12.8], [-7.78, -4.72, 13.39], [-6.21, 4.09, 14.19], [-1.54, -0.94, 14.97], [-9.32, 1.33, 15.58], [-4.65, -3.31, 16.19], [-6.21, -1.43, 16.97], [-10.89, 0.46, 17.77], [-6.21, 2.72, 18.35], [-4.67, 4.98, 18.94], [-3.11, -0.03, 19.74], [-7.75, 1.85, 20.52], [-6.21, -2.79, 21.13], [-4.65, -0.52, 21.74], [-6.21, 1.36, 22.52], [-7.78, -3.65, 23.28], [-3.23, -1.46, 23.99], [-7.78, 1.02, 24.54], [-6.54, -4.15, 25.49], [-5.03, -2.07, 26.08], [-12.1, 0.08, 26.34], [-10.28, 1.57, 27.68], [-6.06, 4.13, 27.21], [-7.44, -3.24, 47.01], [-9.78, -4.18, 45.7], [-3.26, 3.45, 45.67], [-9.4, -0.36, 45.06], [-7.84, -3.86, 45.26], [-8.36, -2.0, 44.7], [-11.09, -1.34, 44.72], [-8.22, -4.37, 43.37], [-1.97, 2.71, 43.25], [-6.43, -2.7, 41.96], [-9.34, -2.1, 41.97], [-8.15, -3.68, 41.45], [-9.7, -0.22, 41.45], [-2.8, 3.96, 40.93], [-9.85, -4.68, 40.94], [-10.18, -0.79, 39.61], [-8.1, -2.91, 39.6], [-10.5, -3.64, 38.27], [-8.23, -5.37, 38.28], [-10.14, -0.03, 37.77], [-8.58, -3.48, 37.77], [-8.94, -1.6, 37.25], [-6.67, -3.34, 37.26], [-9.07, -4.05, 35.93], [-2.84, 3.04, 35.92], [-7.31, -2.29, 34.6], [-10.22, -1.71, 34.6], [-9.02, -3.29, 34.13], [-10.58, 0.17, 34.1], [-7.83, -4.86, 33.56], [-1.41, 2.67, 33.56], [-11.03, -0.36, 32.23], [-8.9, -2.49, 32.24], [-2.03, 3.74, 30.92], [-8.97, -4.92, 30.87], [-3.62, 2.65, 30.33], [-9.42, -3.03, 30.44], [-9.75, -1.15, 29.85], [-7.49, -2.81, 29.83], [-10.01, -3.61, 28.67], [-5.37, 1.36, 47.01], [-7.71, 0.43, 45.7], [-10.51, 1.14, 45.67], [-4.22, -2.67, 45.06], [-5.77, 0.75, 45.26], [-6.29, 2.61, 44.7], [-5.91, -3.64, 44.72], [-6.15, 0.24, 43.37], [-9.21, 0.41, 43.25], [-4.36, 1.9, 41.96], [-7.26, 2.51, 41.97], [-6.08, 0.93, 41.45], [-4.52, -2.53, 41.45], [-10.05, 1.66, 40.93], [-7.78, -0.07, 40.94], [-5.01, -3.1, 39.61], [-6.03, 1.69, 39.6], [-8.43, 0.97, 38.27], [-6.16, -0.76, 38.28], [-4.96, -2.33, 37.77], [-6.51, 1.13, 37.77], [-6.86, 3.01, 37.25], [-4.59, 1.27, 37.26], [-7.0, 0.56, 35.93], [-10.09, 0.74, 35.92], [-5.24, 2.32, 34.6], [-8.15, 2.89, 34.6], [-6.95, 1.31, 34.13], [-5.4, -2.14, 34.12], [-5.78, -0.28, 33.53], [-8.67, 0.35, 33.55], [-5.86, -2.83, 32.3], [-6.89, 2.07, 32.25], [-9.18, 1.29, 30.85], [-6.89, -0.5, 30.93], [-10.93, 0.42, 30.38], [-7.25, 1.4, 30.44], [-7.7, 3.27, 29.8], [-5.31, 1.53, 30.13], [-7.35, 0.72, 28.58], [-3.3, 5.97, 47.01], [-5.63, 5.04, 45.7], [-5.33, -1.16, 45.67], [-2.15, 1.94, 45.06], [-3.7, 5.36, 45.26], [-1.11, 0.31, 44.7], [-3.84, 0.97, 44.72], [-4.08, 4.85, 43.37], [-4.04, -1.89, 43.25], [-11.61, -0.4, 41.96], [-2.09, 0.21, 41.97], [-4.0, 5.54, 41.45], [-2.45, 2.08, 41.45], [-4.87, -0.65, 40.93], [-5.71, 4.54, 40.94], [-2.93, 1.51, 39.61], [-0.85, -0.61, 39.6], [-3.25, -1.33, 38.27], [-4.09, 3.85, 38.28], [-2.89, 2.28, 37.77], [-4.44, 5.73, 37.77], [-1.69, 0.7, 37.25], [-11.84, -1.03, 37.26], [-4.92, 5.16, 35.93], [-4.91, -1.57, 35.92], [-0.06, 0.01, 34.6], [-2.97, 0.59, 34.6], [-1.78, -0.99, 34.12], [-3.32, 2.48, 34.1], [-3.71, 4.36, 33.55], [-3.51, -1.94, 33.52], [-3.75, 1.95, 32.23], [-1.71, -0.34, 32.17], [-4.07, -1.06, 30.58], [-4.88, 4.21, 30.64], [-5.75, -2.11, 30.52], [-2.09, -0.79, 30.3], [-2.37, 1.13, 29.95], [-3.26, 6.35, 29.79], [-2.42, -1.09, 28.38]], "relaxed_positions_A": [[-1.74, 1.6, 6.75], [-2.7, 3.86, 7.81], [-10.71, -0.63, 7.57], [-9.25, -5.8, 8.57], [-4.78, 3.14, 9.48], [-9.38, -1.4, 9.98], [-1.5, 0.78, 10.62], [-3.1, 2.67, 11.39], [-10.89, -2.33, 12.22], [-3.11, 6.84, 12.8], [-4.67, 2.19, 13.39], [-9.32, -2.83, 14.19], [-7.75, -0.94, 14.97], [-3.11, 1.33, 15.58], [-10.86, -3.31, 16.19], [-3.11, 5.48, 16.97], [-4.67, 0.46, 17.77], [-9.32, -4.19, 18.35], [-7.78, -1.93, 18.94], [-9.32, -0.03, 19.74], [-1.54, 1.85, 20.52], [-3.11, 4.12, 21.13], [-10.86, -0.52, 21.74], [-9.32, -5.55, 22.52], [-4.68, 3.25, 23.3], [-9.19, -1.3, 23.83], [-1.59, 0.74, 24.51], [-3.03, 2.75, 25.15], [-10.69, -2.37, 25.88], [-5.92, 0.65, 26.66], [-4.13, 2.59, 27.48], [-8.8, -3.73, 26.84], [-7.95, 1.6, 6.75], [-5.81, -3.06, 7.81], [-4.5, -0.63, 7.57], [-6.15, 1.11, 8.57], [-7.89, -3.77, 9.48], [-3.17, -1.4, 9.98], [-7.71, 0.78, 10.62], [-6.2, -4.24, 11.39], [-4.67, -2.33, 12.22], [-6.21, -0.07, 12.8], [-7.78, -4.72, 13.39], [-6.21, 4.09, 14.19], [-1.54, -0.94, 14.97], [-9.32, 1.33, 15.58], [-4.65, -3.31, 16.19], [-6.21, -1.43, 16.97], [-10.89, 0.46, 17.77], [-6.21, 2.72, 18.35], [-4.67, 4.98, 18.94], [-3.11, -0.03, 19.74], [-7.75, 1.85, 20.52], [-6.21, -2.79, 21.13], [-4.65, -0.52, 21.74], [-6.21, 1.36, 22.52], [-7.78, -3.67, 23.31], [-3.22, -1.48, 23.97], [-7.79, 1.03, 24.53], [-6.51, -4.14, 25.48], [-5.01, -2.08, 26.12], [-12.3, -0.06, 26.56], [-10.34, 1.48, 27.67], [-6.06, 4.06, 27.19], [-7.44, -3.22, 46.95], [-9.78, -4.15, 45.64], [-3.26, 3.48, 45.61], [-9.4, -0.34, 45.0], [-7.84, -3.83, 45.2], [-8.36, -1.97, 44.64], [-11.09, -1.31, 44.66], [-8.22, -4.34, 43.31], [-1.97, 2.74, 43.19], [-6.43, -2.67, 41.9], [-9.34, -2.07, 41.91], [-8.15, -3.65, 41.39], [-9.7, -0.19, 41.39], [-2.8, 3.99, 40.87], [-9.85, -4.65, 40.88], [-10.18, -0.76, 39.55], [-8.1, -2.89, 39.54], [-10.5, -3.61, 38.22], [-8.23, -5.34, 38.23], [-10.14, 0.0, 37.71], [-8.58, -3.45, 37.71], [-8.94, -1.57, 37.19], [-6.67, -3.31, 37.2], [-9.07, -4.02, 35.87], [-2.84, 3.07, 35.86], [-7.31, -2.26, 34.54], [-10.22, -1.69, 34.55], [-9.02, -3.26, 34.04], [-10.58, 0.2, 34.02], [-7.8, -4.82, 33.56], [-1.4, 2.67, 33.55], [-11.02, -0.28, 32.16], [-8.91, -2.45, 32.21], [-2.03, 3.74, 30.92], [-8.95, -4.87, 30.93], [-3.61, 2.68, 30.19], [-9.44, -3.02, 30.39], [-9.74, -1.15, 29.84], [-7.5, -2.79, 29.8], [-10.04, -3.66, 28.67], [-5.37, 1.39, 46.95], [-7.71, 0.46, 45.64], [-10.51, 1.17, 45.61], [-4.22, -2.64, 45.0], [-5.77, 0.78, 45.2], [-6.29, 2.64, 44.64], [-5.91, -3.61, 44.66], [-6.15, 0.27, 43.31], [-9.21, 0.44, 43.19], [-4.36, 1.93, 41.9], [-7.26, 2.54, 41.91], [-6.07, 0.96, 41.39], [-4.52, -2.5, 41.39], [-10.05, 1.69, 40.87], [-7.78, -0.04, 40.88], [-5.01, -3.07, 39.55], [-6.03, 1.72, 39.54], [-8.43, 1.0, 38.22], [-6.16, -0.73, 38.23], [-4.96, -2.3, 37.71], [-6.51, 1.15, 37.71], [-6.86, 3.03, 37.19], [-4.59, 1.3, 37.2], [-7.0, 0.58, 35.87], [-10.09, 0.77, 35.86], [-5.24, 2.35, 34.54], [-8.15, 2.92, 34.55], [-6.95, 1.35, 34.04], [-5.4, -2.12, 34.05], [-5.75, -0.25, 33.52], [-8.65, 0.36, 33.56], [-5.84, -2.78, 32.24], [-6.89, 2.09, 32.21], [-9.14, 1.28, 30.89], [-6.85, -0.49, 30.92], [-10.9, 0.53, 30.22], [-7.24, 1.4, 30.39], [-7.71, 3.26, 29.76], [-5.31, 1.55, 30.13], [-7.34, 0.7, 28.55], [-3.3, 6.0, 46.95], [-5.63, 5.06, 45.64], [-5.33, -1.13, 45.61], [-2.15, 1.97, 45.0], [-3.7, 5.39, 45.2], [-1.11, 0.33, 44.64], [-3.84, 0.99, 44.66], [-4.08, 4.88, 43.31], [-4.04, -1.87, 43.19], [-11.61, -0.37, 41.9], [-2.09, 0.24, 41.91], [-4.0, 5.57, 41.39], [-2.45, 2.11, 41.39], [-4.87, -0.62, 40.87], [-5.71, 4.56, 40.88], [-2.93, 1.54, 39.55], [-0.85, -0.58, 39.54], [-3.25, -1.31, 38.22], [-4.09, 3.88, 38.23], [-2.89, 2.3, 37.71], [-4.44, 5.76, 37.71], [-1.69, 0.73, 37.19], [-11.84, -1.0, 37.2], [-4.92, 5.19, 35.87], [-4.91, -1.54, 35.86], [-0.06, 0.04, 34.54], [-2.97, 0.62, 34.55], [-1.78, -0.95, 34.03], [-3.32, 2.51, 34.02], [-3.68, 4.39, 33.54], [-3.51, -1.93, 33.51], [-3.74, 1.99, 32.18], [-1.74, -0.35, 32.12], [-4.04, -1.07, 30.45], [-4.87, 4.23, 30.62], [-5.75, -2.1, 30.43], [-2.06, -0.78, 30.22], [-2.32, 1.15, 29.96], [-3.22, 6.34, 29.81], [-2.26, -1.03, 28.28]], "largest_force_eV_per_A": 0.072}, "notes_on_the_results": {"known_limit": "An outer plane is only partly filled on ZnSnF₆(01-12) (which keeps F of a plane of F₂). Such a face's bare levels may be far from a real surface's, and so may the line-up where the crystals hardly bond. The comparison with measurements didn't count these among its partly filled polar planes. Where a line on other endings gives only their values, their warnings weren't printed. Such an ending may have a field, charge in its bands, next to no gap or rearranged atoms, as about half of those in a test of junctions did. Our DFT code often warns that a k-mesh, which is shifted off Γ, lacks the crystal's symmetry. For 107 bulk crystals with that warning, the HSE06 gaps were within 0.1 eV of VASP's. Its effect on the slabs is untested.", "warnings": ["The interface has rearranged, moving an atom of Cu in Cu₂CdSnTe₄ by 1.7 Å. The work includes that, and another search could end elsewhere."]}, "run_times": ["structure search with the learned potential PET-MAD and D3 (184 atoms): 511 s on 16 vCPUs (AMD EPYC).", "r²SCAN+rVV10 potentials and edges of a bulk crystal in our DFT code, 2 runs (8 atoms): 4 to 8 s each on 16 vCPUs (AMD EPYC).", "HSE06 band edges of a bulk crystal in our DFT code, 2 runs (8 atoms): 13 to 22 s each on 16 vCPUs (AMD EPYC, Intel Xeon).", "r²SCAN+rVV10 relaxation of a slab in our DFT code, 5 runs (64 to 184 atoms): 68 to 934 s each on 16 vCPUs (AMD EPYC, Intel Xeon).", "r²SCAN+rVV10 single point of a slab in our DFT code, 5 runs (64 to 184 atoms): 55 to 650 s each on 16 vCPUs (AMD EPYC, Intel Xeon)."]}